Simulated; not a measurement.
{"title": "Diffusion of Cl through Mo₃Si, as an interstitial", "series": ["Cl in silicides, between the sites", "Light impurities in Mo₃Si, between the sites"], "method": "Plane-wave PAW DFT in VASP 6.6.1, in a neutral periodic cell of the ideal crystal, of fixed size, with no spin–orbit coupling. The supercells have no spin, though PBEsol tested the guest's main structures for a moment. The learned potentials PET-MAD-S 1.6 and PET-OMat-S 1.0 proposed structures and shaped the optimiser's steps, and give none of the values. r²SCAN relaxed them with quicker settings: a coarse 2×2×2 k-mesh, a smearing of 0.2 eV, a cutoff of 400 eV, and softer PAW datasets, some with fewer semicore shells. Those also gave the guest's force constants, by central differences with the host held still. Its final energies are single points at 500 eV, with the recommended or harder datasets, on a 4×4×4 mesh in the coarse mesh's density (Harris's energy), extrapolated from a smearing of 0.1 eV to none. For those each structure was given any symmetry that it had within 0.1 Å, and stretched to those datasets' lattice, which was relaxed at 800 eV. r²SCAN+rVV10, PBEsol and RPBE gave single points at those structures on the coarse mesh, stretched to each one's own lattice (for r²SCAN+rVV10 only to first order, by the pressure), and take r²SCAN's correction for the mesh and its force constants. Each relaxed its own gases and elements.", "search": "Between them the potentials found 11 forms and tried 66 paths. r²SCAN's runs on those that could matter numbered 26 for single points, 4 for relaxations and 11 for searches for saddles. Each new saddle that converged was followed down to its ends. Twenty random cases were searched again, harder and from another seed but with the same potentials. They gave no path that was over 0.02 eV (1%) lower. The guest may push out a host atom that stays near, but the crystal has no other defect. In a real film, grain boundaries are often much faster than the lattice.", "definitions": "A migration barrier is the highest saddle of the lowest path found on which the guest can travel without end in those directions, over its lowest form. Directions are on the conventional cell's three axes. The diffusivity is a lone interstitial's, from harmonic transition-state theory for each hop found, summed over the crystal's network of them. It counts only the guest's own vibrations, and leaves out the host's, tunnelling, recrossing, expansion, melting and changes of phase. The theory fails where a barrier is under a few kT, and an error of 0.1 eV is 0.75 decades at 400 °C. The activation energy and D₀ are those of the tangent to ln D against 1/kT. The permeability is the interstitials' steady flux times a film's thickness, with 1 bar of each named gas on one side and no guest on the other. It assumes a dilute solution, surfaces in equilibrium with the gases, and that no compound of the guest forms, so under a reactive gas it's only a coefficient, to be scaled down to the guest's real activity. A relaxation volume is the defect's swelling of the crystal at a fixed shape: the rise in the cell's pressure times its volume, over the bulk modulus for an even scaling of the perfect crystal. A free crystal's can differ much where the crystal is anisotropic or its atoms shift under pressure, and a small one even in sign. The strain energy is roughly what the even swelling would release, and hasn't been taken off.", "known_errors": "We found no sound measurement for this sort of guest and host, so these values are unchecked. In tests, a still finer mesh moved barriers by up to 0.04 eV (3%) in eight cases, harder datasets at 600 eV by up to 0.01 eV (1%) in six, and a self-consistent density by as much in five. The fine mesh's own correction can be 0.2 eV (about 10%), so the path that the coarse one chose may not be quite the lowest. The cell's size wasn't tested. Relaxation volumes come from the coarse mesh, and were up to 12% off for five interstitials, and probably about 20% for copper's vacancy, though one doubtful test gave 50%. A hop that seemed to lie well under the highest had only one single point, which can miss its top.", "doubts": ["Some of these results are doubtful; see the notes after them."], "host": {"name": "Mo₃Si", "structure": "Cr₃Si type (A15)", "space_group": "Pm-3n (223)", "r²SCAN lattice constants, Å": [4.89, 4.89, 4.89], "r²SCAN bulk modulus, under a uniform stretch with no relaxation, GPa": 265, "supercell": "128 sites, about 14 Å or more from their images", "formation energy, eV per atom": {"r²SCAN": -0.33, "r²SCAN+rVV10": -0.34, "PBEsol": -0.37, "RPBE": -0.31}, "r²SCAN mean Bader charges, e": {"Mo": 0.2, "Si": -0.61}}, "traps": "In r²SCAN, the Mo vacancy binds this guest by 5.83 eV. In r²SCAN, the Si vacancy binds this guest by 6.22 eV. With vacancies in equilibrium, r²SCAN has at most about 10^-27 of the guests as interstitials at 400 °C. So a measured diffusivity would be that much lower, unless the guest moves faster with vacancies, which wasn't calculated. Such traps lower the effective diffusivity, but not the steady permeation by interstitials.", "values": {"migration barrier in all three dimensions, eV": {"static": {"r²SCAN": 0.29, "r²SCAN+rVV10": 0.29, "PBEsol": 0.19, "RPBE": 0.2}, "with zero-point energies": {"r²SCAN": 0.28, "r²SCAN+rVV10": 0.28, "PBEsol": 0.17, "RPBE": 0.18}}, "agreement": "r²SCAN, r²SCAN+rVV10, PBEsol and RPBE put the lowest static barrier from 0.19 to 0.29 eV, a spread of 34% of r²SCAN's value. Only r²SCAN is at its own minimum and saddle, which may explain part of that.", "diffusivity": {"log₁₀ D, with D in m²/s": {"100 °C": {"r²SCAN": -10.7, "r²SCAN+rVV10": -10.6, "PBEsol": -9.3, "RPBE": -9.4}, "400 °C": {"r²SCAN": -9.0, "r²SCAN+rVV10": -9.0, "PBEsol": -8.4, "RPBE": -8.4}, "800 °C": {"r²SCAN": -8.3, "r²SCAN+rVV10": -8.3, "PBEsol": -8.0, "RPBE": -8.0}}, "activation energy at 400 °C, eV": {"r²SCAN": 0.26, "r²SCAN+rVV10": 0.25, "PBEsol": 0.14, "RPBE": 0.15}, "log₁₀ D₀ at 400 °C, with D₀ in m²/s": {"r²SCAN": -7.1, "r²SCAN+rVV10": -7.1, "PBEsol": -7.3, "RPBE": -7.3}}, "log₁₀ of the permeability, in atoms m⁻¹ s⁻¹": {"under Cl₂": {"100 °C": {"r²SCAN": -90.1, "r²SCAN+rVV10": -88.5, "PBEsol": -82.4, "RPBE": -87.7}, "400 °C": {"r²SCAN": -42.2, "r²SCAN+rVV10": -41.3, "PBEsol": -38.1, "RPBE": -41.0}, "800 °C": {"r²SCAN": -20.0, "r²SCAN+rVV10": -19.4, "PBEsol": -17.5, "RPBE": -19.3}}, "under HCl and H₂": {"100 °C": {"r²SCAN": -103.4, "r²SCAN+rVV10": -101.7, "PBEsol": -95.2, "RPBE": -100.1}, "400 °C": {"r²SCAN": -49.8, "r²SCAN+rVV10": -48.8, "PBEsol": -45.4, "RPBE": -48.1}, "800 °C": {"r²SCAN": -24.9, "r²SCAN+rVV10": -24.3, "PBEsol": -22.2, "RPBE": -23.9}}}}, "the lowest form, in r²SCAN": {"form": "The guest lies 1.39 Å from the nearest site, which is one of Si.", "guest's nearest atoms' distances, Å": {"Si": [2.03], "Mo": [2.24, 2.24, 2.24]}, "guest's Bader charge, e": -1.12, "guest's Bader volume, Å³": 13.5, "quanta of the guest's vibrations, meV": [46, 46, 51], "relaxation volume, Å³": 20.6, "strain energy of the fixed cell, eV": 0.19, "atoms around the guest (x y z from it, Å)": "Si -1.17 -1.17 1.17; Mo -0.98 0.44 -1.96; Mo 0.44 1.96 0.98; Mo 1.96 -0.98 -0.44; Mo 1.70 -0.82 2.05; Mo -2.05 1.70 0.82; Mo -0.82 -2.05 -1.70; Si 1.69 1.69 -1.69; Mo 2.87 1.65 0.80; Mo -0.80 2.87 -1.65; Mo 1.65 -0.80 -2.87; Mo -3.29 -0.82 -0.45; Mo -0.82 0.45 3.29; Mo 0.45 -3.29 0.82"}, "the highest saddle for travel in all three dimensions, in r²SCAN": {"on a hop in which": "the guest moves 1.45 Å", "form": "The guest lies 1.73 Å from the nearest site, which is one of Mo.", "guest's nearest atoms' distances, Å": {"Mo": [2.2, 2.2, 2.2], "Si": [2.43, 2.43]}, "guest's Bader charge, e": -1.0, "guest's Bader volume, Å³": 13.3, "quanta of the guest's vibrations across the path, meV": [55, 55], "relaxation volume, Å³": 20.7, "strain energy of the fixed cell, eV": 0.19, "atoms around the guest (x y z from it, Å)": "Mo -1.55 0.00 -1.55; Mo 0.00 1.55 1.55; Mo 1.55 -1.55 0.00; Si 1.40 1.40 -1.40; Si -1.40 -1.40 1.40; Mo 2.46 1.21 1.22; Mo -1.22 2.46 -1.21; Mo 1.21 -1.22 -2.46; Mo 1.22 -1.21 2.46; Mo -2.46 1.22 1.21; Mo -1.21 -2.46 -1.22"}, "path": {"about": "These hops can be repeated without end, with any steps between forms that differ by under 0.35 Å, which are taken to have no barrier and aren't listed. Energies here are r²SCAN's with the quicker settings, which can be 0.1 eV or more off, over form A, which is the lowest. A form with no energy wasn't fully relaxed in DFT, and its shape may be a learned potential's.", "forms": {"A": {"energy, eV": 0.0, "form": "The guest lies 1.39 Å from the nearest site, which is one of Si.", "guest's nearest atoms' distances, Å": {"Si": [2.03], "Mo": [2.24, 2.24, 2.24]}}, "B": {"energy, eV": 0.06, "form": "The guest lies 1.39 Å from the nearest site, which is one of Si.", "guest's nearest atoms' distances, Å": {"Si": [2.03], "Mo": [2.17, 2.24, 2.24]}}}, "hops": [{"from": "A", "to": "B", "top, eV": null, "note": "No saddle was shown to join these forms. The path is a learned potential's or a straight one, which DFT checked only by single points."}, {"from": "B", "to": "A", "top, eV": null, "note": "No saddle was shown to join these forms. The path is a learned potential's or a straight one, which DFT checked only by single points."}, {"from": "A", "to": "A", "in which": "the guest moves 1.45 Å", "top, eV": 0.3}]}, "notes_on_the_results": {"doubts": ["The barrier rests on a hop that DFT checked only by single points, as no descent from a saddle confirmed it. No path was found without that hop."]}, "run_times": ["a perfect crystal, relaxed in r²SCAN in VASP, 4 runs (1 to 8 atoms): 74 to 553 s each on 32 vCPUs (AMD EPYC, Intel Xeon).", "a perfect crystal, relaxed in PBEsol in VASP, 3 runs (1 to 8 atoms): 35 to 186 s each on 32 vCPUs (AMD EPYC).", "a perfect crystal, relaxed in RPBE in VASP, 3 runs (1 to 8 atoms): 33 to 226 s each on 32 vCPUs (AMD EPYC, Intel Xeon).", "a perfect crystal, relaxed in r²SCAN+rVV10 in VASP, 3 runs (1 to 8 atoms): 50 to 246 s each on 32 vCPUs (AMD EPYC).", "a reference gas, relaxed in r²SCAN in VASP, with its vibrations, 3 runs (2 atoms): 197 to 272 s each on 16 vCPUs (AMD EPYC).", "a reference gas, relaxed in PBEsol in VASP, with its vibrations, 3 runs (2 atoms): 118 to 195 s each on 16 vCPUs (AMD EPYC).", "a reference gas, relaxed in RPBE in VASP, with its vibrations, 3 runs (2 atoms): 90 to 118 s each on 16 vCPUs (AMD EPYC).", "a reference gas, relaxed in r²SCAN+rVV10 in VASP, with its vibrations, 3 runs (2 atoms): 550 to 918 s each on 16 vCPUs (AMD EPYC).", "single points in r²SCAN and r²SCAN+rVV10 in VASP, with Bader charges by critic2, and r²SCAN's levels on the fine mesh, 5 runs (128 to 129 atoms): 4,992 to 9,549 s each on 32 vCPUs (AMD EPYC, Intel Xeon).", "a PBEsol single point in VASP, on the coarse mesh, 5 runs (128 to 129 atoms): 1,054 to 2,146 s each on 16 vCPUs (AMD EPYC, Intel Xeon).", "a RPBE single point in VASP, on the coarse mesh, 5 runs (128 to 129 atoms): 1,140 to 1,655 s each on 16 vCPUs (AMD EPYC, Intel Xeon).", "a search for forms and paths with the learned potential PET-MAD-S 1.6, which only proposes structures (129 atoms): 796 s on 8 vCPUs (AMD EPYC).", "a search for forms and paths with the learned potential PET-OMat-S 1.0, which only proposes structures (129 atoms): 671 s on 8 vCPUs (Intel Xeon).", "the choice of the next runs, with any further paths from the learned potential PET-MAD-S 1.6, 17 runs: 2 to 775 s each on 4 vCPUs (AMD EPYC, Intel Xeon).", "a r²SCAN single point in VASP, to screen a proposed structure, 26 runs (129 atoms): 929 to 2,690 s each on 16 vCPUs (AMD EPYC, Intel Xeon).", "a r²SCAN relaxation in VASP, with the guest's force constants, 4 runs (129 atoms): 2,717 to 4,249 s each on 32 vCPUs (AMD EPYC, Intel Xeon).", "a r²SCAN search for a saddle in VASP, with the guest's force constants and a descent to its ends, 9 runs (129 atoms): 3,109 to 17,788 s each on 32 vCPUs (AMD EPYC, Intel Xeon).", "a r²SCAN search for a saddle in VASP, from an elastic band, with the guest's force constants and a descent to its ends, 2 runs (129 atoms): 18,530 to 29,914 s each on 32 vCPUs (AMD EPYC).", "PBEsol single points in VASP, with and without spin, 2 runs (129 atoms): 2,331 to 3,943 s each on 16 vCPUs (AMD EPYC, Intel Xeon)."]}